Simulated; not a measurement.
{"what": "One H atom of 5 eV hits a monolayer of MoS₂, along the normal, as an ion from a plasma would", "aimed_at": "a point 0.1 Å from the highest Mo atom", "series": "Other records change one of the energy, the projectile, the angle, the aim and the surface.", "method": "Born–Oppenheimer dynamics on r²SCAN forces from plane-wave PAW DFT in VASP, at a cutoff of 400 eV, with the PAW files S_GW, Mo_sv_GW and H_GW, the Γ point, Gaussian smearing of 0.08 eV and no dipole correction. Our script moved the atoms by velocity Verlet, with a varying time step. The slab was relaxed in r²SCAN, to forces of 0.01 eV/Å, and starts at rest, with no thermal or zero-point motion. The H arrives as a neutral atom with 5 eV far from the surface, and stands for an ion that has been neutralised on its way in. It starts spin-polarised, and the total spin is free to change. Atoms over 7.1 Å to the side of the first contact have a weak friction, which takes up what would have spread sideways, unless the projectile has touched them or they're off their sites. Spin-polarised states are tried as atoms come loose. They're also tried every 70 steps while a bond is broken. If a trial's state is lower, and the atom or group that gains the moment is loose, that gets the difference back as motion, having been pulled back by too high a state. Otherwise the difference is lost. Whatever comes clear of the slab is taken out of the cell, and its energy is corrected for the rest of its way by calculating it and the slab apart. The run ends 60 fs after the last atom had 1 eV or was on its way out, or at a limit of time or steps. It goes on for up to 510 fs after the hardest collision while a halogen, or a projectile heavier than He, is driven in and most of the energy is potential, since it may then rebound. If a bond has changed, or the slab has gained or lost an atom, it's then relaxed with its back held, which is a sudden quench.", "surface": "The sheet has the bulk crystal's lattice, and hangs free. For this impact it was repeated sideways, to 2.25 times the area. The cell is Mo₃₆S₇₂, over 314 Å², and 3.1 Å thick.", "known_errors": "This is one trajectory, and no yield or mean. The first collision changes smoothly with the aim and the energy, but what leaves and what damage stays can change wholly with a shift of a few tenths of an Å, as a real surface's vibrations would bring. The surface is undamaged, where one under a plasma is soon disordered. The electrons stay in their ground state, so an ion's neutralisation energy and any heating of the electrons are left out. Along the part of its path that lies no more than 1 Å outside the slab, Lindhard and Scharff's formula puts the projectile's loss to them at 0.4 eV (8% of its energy), which is only a rough guide for so slow an atom. The usual cells' sizes and frictions were tested with the learned potential NEP89 and a ZBL repulsion, on 780 impacts of Ar at 25 to 75 eV on 13 surfaces, against cells of about 800 to 1,500 atoms, which for the amorphous ones were wider but no deeper. The projectile's fate was the same in 97%, and the energy that it kept differed by a mean 0.4% of the impact's. Where either cell lost an atom off its top, both lost as many in about 70%. The counts of broken bonds differed by 28% of their mean. The sheet has no substrate, which would stiffen it, and could catch or send back what passes through. This sort of impact hasn't been checked against measurements.", "depths": "Depths count down from the host's top, which is the highest atom of its own elements in the slab at rest, outside any loose molecule, and are negative above that. Bonds are judged by distance.", "first_atoms_near_the_line_of_flight_in_r²SCAN": [{"atom": "S", "depth_Å": 0.0, "off_the_line_by_Å": 1.77, "bonded_to": "3 Mo", "its_shortest_bond_Å": 2.4, "Bader_charge_e": -0.65}, {"atom": "S", "depth_Å": 0.0, "off_the_line_by_Å": 1.8, "bonded_to": "3 Mo", "its_shortest_bond_Å": 2.4, "Bader_charge_e": -0.65}, {"atom": "S", "depth_Å": 0.0, "off_the_line_by_Å": 1.93, "bonded_to": "3 Mo", "its_shortest_bond_Å": 2.4, "Bader_charge_e": -0.65}, {"atom": "Mo", "depth_Å": 1.56, "off_the_line_by_Å": 0.1, "bonded_to": "6 S", "its_shortest_bond_Å": 2.4, "Bader_charge_e": 1.29}], "outcome_in_r²SCAN": "The H is reflected, and keeps 4.70 eV (94.0% of its energy). Nothing else leaves within 86 fs. No bond is left broken or new.", "the_trajectory_in_r²SCAN": {"fs": 86, "steps": 96, "the_projectile's_greatest_depth_Å": 0.45, "its_closest_approaches_Å": {"Mo": 1.12, "S": 1.67}, "what_came_clear": [{"what": "H", "through": "the top", "clear_after_fs": 23, "kinetic_energy_far_away_eV": 4.7, "degrees_from_the_normal": 15, "turned_by_degrees": 165, "cost_of_the_rest_of_its_way_when_taken_out_eV": 0.04}], "greatest_kinetic_energy_of_one_of_the_slab's_atoms_eV": {"S": {"in_the_trajectory": 0.05, "from_a_head-on_collision_of_two_free_atoms": 0.59}, "Mo": {"in_the_trajectory": 0.22, "from_a_head-on_collision_of_two_free_atoms": 0.21}}, "where_the_energy_is_at_the_end_eV": {"the_motion_of_all_that_left": 4.7, "the_motion_of_all_that_stayed": 0.15, "potential_energy": 0.13, "taken_up_by_friction": 0.0, "lost_by_the_total's_error": 0.02}, "some_steps": {"columns": ["fs", "the projectile's depth, Å", "its kinetic energy, eV", "its nearest atom, Å", "the slab's kinetic energy, eV", "the potential energy, eV"], "rows": [[0.3, -2.41, 5.06, "S 2.99", 0.0, -0.06], [2.3, -1.78, 5.05, "S 2.51", 0.0, -0.05], [4.4, -1.15, 4.87, "S 2.11", 0.0, 0.13], [6.4, -0.52, 4.55, "S 1.84", 0.0, 0.45], [8.6, 0.11, 4.21, "Mo 1.46", 0.0, 0.76], [10.4, 0.45, 0.05, "Mo 1.12", 0.07, 4.93], [12.3, 0.13, 3.97, "Mo 1.46", 0.22, 0.79], [14.5, -0.49, 4.51, "S 1.70", 0.24, 0.25], [16.6, -1.1, 4.71, "S 1.90", 0.24, 0.04], [18.7, -1.71, 4.78, "S 2.26", 0.22, -0.01], [20.8, -2.32, 4.76, "S 2.71", 0.19, 0.03], [22.9, -2.93, 4.74, "S 3.22", 0.16, 0.08], [65.2, null, null, null, 0.11, 0.17]]}}, "the_hardest_collision": {"about": "The step with the greatest force on the projectile, before anything had left. Its potential energy counts from the slab at rest and the projectile far away, and is a single point in each method on r²SCAN's structures.", "fs": 10.4, "depth_Å": 0.45, "nearest_atom": "Mo", "distance_Å": 1.12, "r²SCAN_force_eV_per_Å": 24.6, "the_projectile's_kinetic_energy_eV": 0.05, "potential_energy_eV": {"r²SCAN": 4.93, "r²SCAN+rVV10": 4.9, "PBEsol": 4.72, "RPBE": 5.14}, "the_methods'_spread": "0.42 eV, which is 8% of the impact's energy"}, "starting_structure": {"about": "36 atoms at and beneath the first contact, relaxed in r²SCAN. All places are in Cartesian Å, with x and y from the aim, and z from the host's top. The line of flight crosses x = y = 0 at z = -1.56.", "cell": [[-19.039, 0.0, 0.0], [-9.52, -16.488, 0.0], [0.0, 0.0, 17.1]], "r²SCAN_gap_on_these_k-points_eV": 1.78, "atoms": ["S 1.49 -0.95 0.00", "S -0.09 1.80 0.00", "S -1.68 -0.95 0.00", "S 3.08 1.80 0.00", "S -0.09 -3.70 0.00", "S -3.27 1.80 0.00", "S 4.67 -0.95 0.00", "S 1.49 4.55 0.00", "S 3.08 -3.70 0.00", "S -1.68 4.55 0.00", "S -3.27 -3.70 0.00", "S -4.85 -0.95 0.00", "Mo -0.09 -0.03 -1.56", "Mo 3.08 -0.03 -1.56", "Mo 1.49 2.71 -1.56", "Mo 1.49 -2.78 -1.56", "Mo -1.68 2.71 -1.56", "Mo -1.68 -2.78 -1.56", "Mo -3.27 -0.03 -1.56", "Mo 4.67 2.71 -1.56", "Mo 4.67 -2.78 -1.56", "Mo -0.09 5.46 -1.56", "Mo -0.09 -5.53 -1.56", "Mo -4.85 2.71 -1.56", "S 1.49 -0.95 -3.11", "S -0.09 1.80 -3.11", "S -1.68 -0.95 -3.11", "S 3.08 1.80 -3.11", "S -0.09 -3.70 -3.11", "S -3.27 1.80 -3.11", "S 4.67 -0.95 -3.11", "S 1.49 4.55 -3.11", "S 3.08 -3.70 -3.11", "S -1.68 4.55 -3.11", "S -3.27 -3.70 -3.11", "S -4.85 -0.95 -3.11"]}, "run_times": ["r²SCAN relaxation in VASP (108 atoms): 1,553 s on 32 vCPUs (AMD EPYC).", "single points of a free atom or molecule in VASP, in several spin states (r²SCAN) (1 atoms): 30 s on 16 vCPUs (AMD EPYC).", "a leg of a r²SCAN trajectory in VASP, 4 runs (109 atoms): 1,873 to 8,154 s each on 32 vCPUs (AMD EPYC, Intel Xeon).", "single points in VASP (r²SCAN, r²SCAN+rVV10, PBEsol, RPBE), 2 runs (108 to 109 atoms): 1,070 to 1,753 s each on 32 vCPUs (Intel Xeon).", "single points of a free atom or molecule in VASP, in several spin states (r²SCAN, r²SCAN+rVV10, PBEsol, RPBE) (1 atoms): 65 s on 16 vCPUs (AMD EPYC).", "r²SCAN single point in VASP, with Bader's charges by critic2 (108 atoms): 309 s on 32 vCPUs (AMD EPYC)."]}